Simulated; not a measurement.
{"subject": "Segregation of Ag to the Σ13 (510)[001] symmetric tilt boundary of Mo (bcc)", "series": ["Guests at the Σ13 (510)[001] symmetric tilt boundary of Mo (bcc), in which the guest changes", "Ag at the grain boundaries of Mo (bcc), in which the boundary changes", "Ag at the Σ13 (510)[001] symmetric tilt boundary of bcc metals, in which the host changes"], "method": "Plane-wave PAW r²SCAN, at a cutoff of 450 eV, with no spin–orbit coupling, zero-point energy or entropy. The periodic cell has 126 sites and one guest for every 0.76 nm² of the boundary, 9.3 Å from its images. Its size is fixed, and its second boundary, whose atoms are held, is 13.2 Å away. The learned potential PET-MAD proposed forms at the boundary from 22 starts. r²SCAN relaxed 6 of those forms, mostly the likeliest to be lowest. The perfect crystal, in a cell of 128 sites, was searched likewise. The starts had the guest both on sites and in holes, and an atom that it replaces goes to the perfect crystal. A guest beside a vacancy wasn't tried, and a large one may lie lower there. Relaxations ran to 0.015 eV/Å, looser than the program's default, on 6 k-points with a Gaussian smearing of 0.25 eV. Each energy is a single point on 30 k-points, at a smearing of 0.15 eV, with a search for lower electronic states, extrapolated to no smearing. In those the program solves a few k-points and interpolates to the rest, which isn't its default, and the search's trials take a coarser mesh. The other cells' meshes are about as dense. The other methods are such single points on r²SCAN's lowest structures, scaled to their own volume of Mo: PBEsol (330 eV, lengths × 0.9932) and RPBE (330 eV, lengths × 1.008). Neighbours are an element's atoms up to 1.25 times as far as its nearest. A segregation energy is a form's energy less that of the guest's lowest form in the perfect crystal, so a negative one means that the boundary binds it. Whether the guest would dissolve or precipitate isn't tested.", "known_errors": "In our tests on 14 cases in metals, twice the area moved the lowest segregation energy by 0.04 eV on average (6% of the mean size, and at most 0.20 eV), and the change in the work of separation by 0.05 eV on average (5% of the mean size, and at most 0.39 eV). Harder searches on other potentials found a form over 0.05 eV lower, in the bulk or at the boundary, in none of 40 random cases, and on the faces in 1 of 40.", "lab_check": "This sort missed its lab check, of segregation energies in metals. Differences between guests' enthalpies in one metal were off by 0.43 eV, or 139% of their measured size. The median of three of our higher-energy boundaries stood for a polycrystal. Ours is the lowest site's energy at 0 K, while a measurement is made hot, and averages over many sites.", "clean_boundary": {"method": "r²SCAN", "crystal": "bcc", "sigma": 13, "disorientation_deg": 22.62, "energy_J_m2": 1.951, "excess_volume_A": 0.21, "work_of_separation_J_m2": 4.9, "roomiest_hole_radius_A": 2.31, "roomiest_hole_radius_in_the_bulk_A": 1.76, "repeat_in_coincidence_cells": 1, "found_by": "A search of 3,068 trials on interatomic potentials, ranked by the learned PET-MAD, varied the grains' slide, the boundary's number of atoms and its repeat, at the crystal's composition. r²SCAN relaxed the lowest candidates, and this is the lowest of those that ended soundly, or the simplest that ties with it."}, "in_the_perfect_crystal": [{"form": "in place of Mo", "r²SCAN": {"site_without_the_guest": {"neighbours": "14 Mo at a mean 2.91 Å", "Voronoi_volume_A3": 15.6}, "guest_to_neighbours_A": {"Mo": [2.79, 2.79, 2.79, 2.79, 2.79, 2.79, 2.79, 2.79, 3.11, 3.11, 3.12, 3.12, 3.12, 3.12]}, "guest_Voronoi_volume_A3": 16.3, "largest_move_of_the_host_A": 0.06, "guest_Bader_charge_e": -0.61}}], "at_the_boundary": [{"form": "in place of Mo, on the plane (the roomiest site)", "such_places_per_nm2": 3.95, "r²SCAN": {"site_without_the_guest": {"neighbours": "15 Mo at a mean 3.09 Å", "Voronoi_volume_A3": 18.9}, "guest_to_neighbours_A": {"Mo": [2.93, 2.93, 2.94, 2.94, 3.04, 3.04, 3.04, 3.04, 3.11, 3.11, 3.12, 3.13, 3.32, 3.59, 3.59]}, "guest_Voronoi_volume_A3": 19.7, "largest_move_of_the_host_A": 0.08, "guest_Bader_charge_e": -0.47, "segregation_energy_eV": -1.19}}, {"form": "in place of Mo, 2.2 Å from the plane", "such_places_per_nm2": 7.9, "r²SCAN": {"site_without_the_guest": {"neighbours": "12 Mo at a mean 2.89 Å", "Voronoi_volume_A3": 16.5}, "guest_to_neighbours_A": {"Mo": [2.73, 2.74, 2.75, 2.76, 2.8, 2.9, 2.91, 3.05, 3.05, 3.13, 3.13, 3.36]}, "guest_Voronoi_volume_A3": 17.7, "largest_move_of_the_host_A": 0.2, "guest_Bader_charge_e": -0.62, "segregation_energy_eV": -0.7}}, {"form": "in place of Mo, 1.3 Å from the plane", "such_places_per_nm2": 7.9, "r²SCAN": {"site_without_the_guest": {"neighbours": "10 Mo at a mean 2.78 Å", "Voronoi_volume_A3": 16.1}, "guest_to_neighbours_A": {"Mo": [2.57, 2.66, 2.66, 2.73, 2.73, 2.8, 2.81, 2.89, 3.12, 3.14]}, "guest_Voronoi_volume_A3": 16.8, "largest_move_of_the_host_A": 0.1, "guest_Bader_charge_e": -0.66, "segregation_energy_eV": -0.63}}, {"form": "in place of Mo, 1.6 Å from the plane", "such_places_per_nm2": 7.9, "r²SCAN": {"site_without_the_guest": {"neighbours": "14 Mo at a mean 2.93 Å", "Voronoi_volume_A3": 16.0}, "guest_to_neighbours_A": {"Mo": [2.73, 2.74, 2.77, 2.77, 2.84, 2.91, 2.91, 2.97, 2.98, 3.12, 3.13, 3.13, 3.31, 3.36]}, "guest_Voronoi_volume_A3": 17.0, "largest_move_of_the_host_A": 0.21, "guest_Bader_charge_e": -0.59, "segregation_energy_eV": -0.37}}, {"form": "in place of Mo, 3.0 Å from the plane", "such_places_per_nm2": 7.9, "r²SCAN": {"site_without_the_guest": {"neighbours": "14 Mo at a mean 2.90 Å", "Voronoi_volume_A3": 15.4}, "guest_to_neighbours_A": {"Mo": [2.72, 2.72, 2.75, 2.76, 2.8, 2.8, 2.85, 2.86, 2.89, 2.97, 3.08, 3.13, 3.14]}, "guest_Voronoi_volume_A3": 16.0, "largest_move_of_the_host_A": 0.1, "guest_Bader_charge_e": -0.63, "segregation_energy_eV": -0.16}}, {"form": "in place of Mo, on the plane (the tightest site)", "such_places_per_nm2": 3.95, "r²SCAN": {"site_without_the_guest": {"neighbours": "13 Mo at a mean 2.84 Å", "Voronoi_volume_A3": 15.0}, "guest_to_neighbours_A": {"Mo": [2.72, 2.72, 2.72, 2.72, 2.76, 2.76, 2.77, 2.77, 2.93, 2.93, 3.14, 3.15, 3.15]}, "guest_Voronoi_volume_A3": 15.6, "largest_move_of_the_host_A": 0.09, "guest_Bader_charge_e": -0.68, "segregation_energy_eV": -0.12}}], "lowest_form": {"segregation_energy_eV": {"r²SCAN": -1.19, "PBEsol": -1.11, "RPBE": -1.18}, "agreement": "The methods agree on the sign. In r²SCAN, PBEsol and RPBE the boundary binds the guest. They span 0.08 eV, or 7% of the largest."}, "cohesion": {"method": "The cell is parted at the weakest cut that was found for the clean boundary (others may be as weak) by 13 Å of vacuum, with a dipole correction, and relaxed. The change in the work of separation is the guest's energy on the faces less that in its lowest form at the boundary (Rice and Wang's measure), so a positive one strengthens it and a negative one embrittles it. This is ideal brittle parting, with no plasticity, and it matters only as far as the guest gathers there. r²SCAN relaxed 3 of the potential's forms on the faces.", "lab_check": "This sort passed its lab check, of the sign of a guest's effect on cohesion in metals. Most of those measurements are loose, and the size of the change is unchecked.", "with_the_guest_in_its_lowest_form_on_or_just_under_either_face": {"form": "in place of Mo, 0.2 Å beneath the outermost plane of a face", "r²SCAN": {"site_without_the_guest": {"neighbours": "9 Mo at a mean 2.90 Å"}, "guest_off_that_site_A": 0.41, "guest_to_neighbours_A": {"Mo": [2.84, 2.84, 2.87, 2.87, 3.12, 3.12, 3.13, 3.2, 3.37]}, "largest_move_of_the_host_A": 0.1, "guest_Bader_charge_e": -0.43, "change_in_work_function_eV": 0.03, "segregation_energy_eV": -2.73}, "change_in_work_of_separation_eV_per_guest": {"r²SCAN": -1.54, "PBEsol": -1.48, "RPBE": -1.49}, "at_this_coverage": {"r²SCAN": {"J_m2": -0.32, "percent_of_the_clean_work": -6.6}}, "agreement": "The methods agree on the sign. In r²SCAN, PBEsol and RPBE it lowers the work of separation of the boundary. They span 0.06 eV, or 4% of the largest."}, "with_the_guest_left_where_that_cut_finds_it": "the same form"}, "structure": {"about": "The lowest form at the boundary, relaxed in r²SCAN, in Å, from the guest outwards. The boundary is normal to z.", "cell": [[4.726, 8.033, 0.0], [-4.726, 8.033, 0.0], [0.0, 0.0, 26.383]], "atoms": "Ag 0.00 0.00 0.00; Mo 1.58 0.97 -2.27; Mo -1.58 0.97 2.27; Mo 1.60 0.97 2.27; Mo -1.60 0.97 -2.27; Mo 1.59 -2.00 -1.64; Mo -1.59 -2.00 1.64; Mo 1.60 -2.00 1.64; Mo -1.60 -2.00 -1.64; Mo -0.02 2.84 -1.28; Mo 0.01 2.84 1.28; Mo 3.11 -0.23 0.00; Mo -3.12 -0.23 0.00; Mo 0.00 -3.32 0.00; Mo -0.01 -0.82 -3.49; Mo 0.00 -0.82 3.49; Mo -0.01 2.25 -4.19; Mo 3.15 -0.81 -3.48; Mo 0.00 2.25 4.19; Mo -3.15 -0.81 3.48; Mo 3.16 -0.81 3.48; Mo -3.16 -0.81 -3.48; Mo -0.01 -3.90 -2.98; Mo 0.01 -3.90 2.98; Mo 1.58 4.66 0.00; Mo -1.59 4.66 0.00; Mo 1.56 4.14 -2.98; Mo -1.57 4.14 2.98; Mo 1.58 4.14 2.98; Mo -1.58 4.14 -2.98; Mo 1.56 -5.22 -1.26; Mo -1.56 -5.22 1.26; Mo 1.57 0.42 -5.36; Mo 1.59 -5.22 1.26; Mo -1.57 0.42 5.36; Mo -1.59 -5.22 -1.26; Mo 1.58 0.42 5.36; Mo -1.58 0.42 -5.36; Mo 1.57 -2.66 -4.76; Mo -1.57 -2.66 4.76; Mo 1.58 -2.66 4.76; Mo -1.58 -2.66 -4.76; Mo 3.15 2.26 -4.18; Mo -3.15 2.26 4.18; Mo -3.16 2.26 -4.18; Mo 3.16 2.26 4.18; Mo 0.00 6.03 -1.60; Mo 0.00 6.03 1.60; Mo -0.01 -1.43 -6.61; Mo 0.00 -1.43 6.61; Mo 1.57 3.52 -6.00; Mo -1.57 3.52 6.00; Mo 1.58 3.52 6.00; Mo -1.58 3.52 -6.00; Mo -0.01 5.38 -4.75; Mo 0.00 5.38 4.75; Mo -0.01 -7.07 -2.20; Mo 0.01 -7.07 2.20; Mo -0.01 1.65 -7.22; Mo 0.00 1.65 7.22; Mo 3.14 -1.44 -6.61; Mo -3.15 -1.43 6.61; Mo 3.15 -1.44 6.61; Mo -3.16 -1.43 -6.61; Mo 0.00 -4.52 6.00; Mo -0.01 -4.52 -6.00; Mo 3.14 1.65 -7.21; Mo -3.15 1.65 7.21; Mo -3.16 1.65 -7.21; Mo 3.15 1.65 7.21; Mo 1.57 -0.21 -8.46; Mo -1.58 -0.21 8.46; Mo 1.58 -0.21 8.46; Mo -1.58 -0.21 -8.46; Mo 1.57 -3.29 -7.87; Mo -1.58 -3.29 -7.87; Mo -1.57 -3.29 7.87; Mo 1.58 -3.29 7.87; Mo -0.01 4.75 -7.87; Mo 0.00 4.75 7.87; Mo -0.01 -7.61 -5.34; Mo 0.00 -7.61 5.34; Mo 1.57 2.91 -9.03; Mo 1.58 2.91 9.03; Mo -1.57 2.92 9.03; Mo -1.58 2.91 -9.03; Mo 0.00 -2.06 -9.74; Mo 0.00 -2.06 9.74; Mo 0.00 1.03 -10.22; Mo 0.00 1.03 10.22; Mo 0.00 -5.12 9.03; Mo 0.00 -5.12 -9.03; Mo 3.15 -2.06 -9.74; Mo 3.15 -2.06 9.74; Mo -3.15 -2.06 9.74; Mo -3.16 -2.06 -9.74; Mo 3.15 1.03 -10.22; Mo 3.15 1.03 10.22; Mo -3.15 1.03 10.22; Mo -3.15 1.03 -10.22; Mo 0.00 7.82 8.46; Mo 0.00 7.82 -8.46; Mo 1.57 -0.86 -11.59; Mo 1.57 -0.86 11.59; Mo -1.58 -0.86 -11.59; Mo -1.58 -0.86 11.59; Mo 1.57 -3.84 -11.01; Mo -1.58 -3.84 -11.00; Mo -1.58 -3.84 11.01; Mo 1.57 -3.84 11.01; Mo 0.00 4.20 -11.00; Mo 0.00 4.20 11.01; Mo 1.57 2.34 -11.92; Mo 1.57 2.34 11.92; Mo -1.58 2.34 -11.92; Mo -1.58 2.34 11.92; Mo 0.00 0.50 -13.19; Mo 0.00 -5.69 -11.92; Mo 0.00 -5.69 11.92; Mo 0.00 -2.64 -13.19; Mo 3.15 0.50 -13.19; Mo -3.15 0.50 -13.19; Mo 0.00 7.18 -11.59; Mo 0.00 7.18 11.59; Mo 3.15 -2.64 -13.19; Mo -3.15 -2.64 -13.19"}, "run_times": ["relaxations with the learned potential PET-MAD, which propose the guest's sites, 3 runs (126 to 128 atoms): 94 to 133 s each on 16 vCPUs (AMD EPYC, Intel Xeon).", "r²SCAN relaxation, 12 runs (126 to 129 atoms): 177 to 849 s each on 8 vCPUs (AMD EPYC, Intel Xeon).", "r²SCAN single point, with a search for lower electronic states, in the DFT code, 7 runs (126 to 128 atoms): 340 to 3,031 s each on 16 vCPUs (AMD EPYC, Intel Xeon).", "r²SCAN single point, with a search for lower electronic states, in the DFT code, 3 runs (126 to 128 atoms): 37 to 65 s each on one H200.", "PBEsol stresses of the perfect crystal, for its lattice, in the DFT code (1 atoms): 5 s on 16 vCPUs (AMD EPYC).", "PBEsol single point, with a search for lower electronic states, in the DFT code, 2 runs (126 to 128 atoms): 274 to 283 s each on 16 vCPUs (AMD EPYC).", "PBEsol single point, with a search for lower electronic states, in the DFT code, 2 runs (126 to 128 atoms): 21 to 24 s each on one H200.", "RPBE stresses of the perfect crystal, for its lattice, in the DFT code (1 atoms): 4 s on 16 vCPUs (AMD EPYC).", "RPBE single point, with a search for lower electronic states, in the DFT code, 2 runs (126 to 128 atoms): 205 to 369 s each on 16 vCPUs (AMD EPYC, Intel Xeon).", "RPBE single point, with a search for lower electronic states, in the DFT code, 3 runs (126 to 128 atoms): 17 to 29 s each on one H100.", "PBEsol single point, with a search for lower electronic states, in the DFT code, 2 runs (126 atoms): 24 to 27 s each on one H100.", "r²SCAN relaxation (126 atoms): 16 s on one H200.", "r²SCAN relaxation, 4 runs (126 to 127 atoms): 18 to 24 s each on one H100.", "r²SCAN single point, with a search for lower electronic states, in the DFT code, 2 runs (126 atoms): 74 to 82 s each on one H100.", "RPBE single point, with a search for lower electronic states, in the DFT code (126 atoms): 27 s on one H200."]}